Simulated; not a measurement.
{"property": "nucleation of a metal on a surface: a small cluster, flat against heaped", "metal": "Nb", "atoms": 3, "substrate": "bare α-Al₂O₃(0001)", "series": ["Nb clusters on bare α-Al₂O₃(0001), by the number of atoms", "Clusters of 3 atoms on bare α-Al₂O₃(0001), by the metal", "Clusters of 3 Nb atoms, by the substrate"], "slab": "The slab was cut from the bulk crystal, with 4 Al–O₃–Al layers, of which the lowest is held. Its back is bare and relaxed. Its cell has 140 atoms.", "method": "Plane-wave PAW DFT, with a dipole correction, a 2×2 k-mesh and 0.03 eV of Gaussian smearing, from which the energies are extrapolated to none. r²SCAN+rVV10 (cutoff 570 eV) chose the structures. PBEsol (510 eV) and rev-vdW-DF2 (510 eV) relaxed those again wherever they give a value, with no wider search. All are on r²SCAN+rVV10's lattice. In the DFT code each final energy had a search for lower electronic states with collinear spins, which doesn't try every magnetic order. There is no spin–orbit, zero-point or thermal term, and no vibrations were calculated. The free atom is in each method's lowest state, which needn't be the real atom's.", "search": "The learned potentials PET-MAD-S v1.6.0 and PET-OMat-S v1.0.0 (with D3) and a third one relaxed 370 random, grown and altered starts, and any that split or came within 4.3 Å of its periodic image was dropped. r²SCAN+rVV10 at 450 eV on a 1×1 k-mesh shifted off Γ began to relax 17 of their low structures, and went on with 9, of which 3 had the full settings. A potential also chose some of the relaxations' steps, but every structure here ends on DFT's own forces (at most 0.06 eV/Å, or 0.08 in the other relaxed methods).", "definitions": "A cluster is heaped if an atom sits on top of others, or stands over 1.2 Å above one and clearly further from the slab, so an upright one counts. Any other is called flat, and can be tilted, puckered or even three-dimensional. Either may be a saddle. One under which a bond of the slab has parted counts apart, as reacted. Reactions, alloying and defects weren't searched for. But for their difference, the energies are of the lower of flat and heaped, and a positive binding is a gain.", "known_errors": "This method missed our own marks against measurements. In r²SCAN+rVV10, dimers' binding on metals had a median error of 47% (0.09 eV; always guessing the measured median gives 34%), too strong in 6 of 14, with the right sign in 10 of 11 changes over 0.1 eV. Lone atoms' binding, nearly all on metals, had a median error of 26% (0.53 eV; always guessing the measured median gives 15%), too strong in 21 of 26, with the right sign in 48 of 62 changes over 0.1 eV. Whether the flat cluster of six is the lower gave the observed wetting in 50 of 59 pairs, and wrongly said 'wets' in 9 and 'does not wet' in 0, while guessing that metals alone are wetted gets 50. No nitride, silica or passivated face was among these. A search of twice the effort from another seed, on 25 random pairs of this sort, ended over 0.1 eV lower for 8 of 129 structures and as much higher for 1 (by at most 1.2 eV, or 11% of that one's binding against free atoms). It found 6 forms that the first hadn't, and missed 3. With a denser mesh (and a metal one layer thicker) or a wider sheet, the binding per atom of 12 clusters of four against free atoms moved by at most 0.09 eV (2%). Heaped less flat moved by at most 0.11 eV (10% of its mean size), but for one case whose new search missed the lowest heap, by 2.0 eV.", "doubts": ["Some of these results are doubtful; see the notes after them."], "energies_eV": {"binding per atom, against lone adatoms": {"r²SCAN+rVV10": 1.27, "PBEsol": 1.74, "rev-vdW-DF2": 1.57}, "binding of the last atom, against a lone adatom": {"r²SCAN+rVV10": 2.36, "PBEsol": 3.23, "rev-vdW-DF2": 2.96}, "energy per atom over the bulk metal": {"r²SCAN+rVV10": 2.32, "PBEsol": 2.47, "rev-vdW-DF2": 2.32}, "binding per atom, against free atoms": {"r²SCAN+rVV10": 4.44, "PBEsol": 5.24, "rev-vdW-DF2": 5.02}}, "agreement_on_the_sign": {"binding per atom, against lone adatoms": "all 3 methods agree"}, "changes_of_form": ["Of the heaped structures that r²SCAN+rVV10 followed, 7 became flat. So the one that is given may be barely stable, or a saddle."], "structures_in_r²SCAN+rVV10": {"surface_cell_ang": [[12.58, 0.0], [-6.29, 10.89]], "flat": {"shape": "planar", "raised_atoms": 0, "distances_between_neighbours_ang": [2.42, 2.45, 2.94], "each_atom's_nearest_in_the_slab_ang": ["O 2.11", "O 2.26", "O 2.06"], "heights_over_the_clean_slab's_highest_atom_but_H_ang": [1.66, 2.03, 1.65], "largest_move_of_a_slab_atom_but_H_ang": 0.53, "bader_charge_e": 1.19, "atoms'_Hirshfeld_moments_muB": [0.7, -0.5, 0.7], "moment_of_the_cell_muB": 1.0, "highest_filled_and_lowest_empty_level_on_the_mesh_from_the_vacuum_eV": [-3.97, -2.91], "binding_within_the_cluster_lifted_off_and_frozen_eV": 6.26, "binding_of_that_frozen_cluster_to_the_slab_eV": 7.07, "distance_to_its_periodic_image_ang": 9.9, "atoms_from_its_middle_ang": ["Nb -0.41 -1.54 -0.12", "Nb 1.26 0.18 0.25", "Nb -0.85 1.36 -0.13"], "nearest_slab_atoms_ang": ["O -0.15 1.72 -2.04", "O -0.96 -0.95 -2.07", "O 1.72 -0.23 -1.92", "O 0.69 -2.86 -1.85", "O -2.66 1.25 -1.87", "Al -2.55 -0.42 -1.32", "Al 2.07 -1.89 -1.29", "Al 1.20 2.75 -1.25", "O -1.83 -3.33 -1.90", "O -1.78 3.67 -1.88", "Al -0.69 -2.42 -3.19", "Al 0.24 0.16 -2.92", "Al -1.56 2.23 -3.17", "O 2.67 2.17 -1.96"]}, "heaped": {"shape": "planar", "raised_atoms": 1, "distances_between_neighbours_ang": [2.26, 2.73], "each_atom's_nearest_in_the_slab_ang": ["O 2.17, O 2.25", "O 2.18, O 2.20, O 2.22", "Al 2.96"], "heights_over_the_clean_slab's_highest_atom_but_H_ang": [1.65, 1.39, 3.09], "largest_move_of_a_slab_atom_but_H_ang": 0.57, "bader_charge_e": 1.12, "atoms'_Hirshfeld_moments_muB": [1.9, -0.4, 1.8], "moment_of_the_cell_muB": 3.0, "highest_filled_and_lowest_empty_level_on_the_mesh_from_the_vacuum_eV": [-3.95, -3.14], "binding_within_the_cluster_lifted_off_and_frozen_eV": 4.89, "binding_of_that_frozen_cluster_to_the_slab_eV": 6.23, "distance_to_its_periodic_image_ang": 8.8, "atoms_from_its_middle_ang": ["Nb 0.70 2.16 -0.40", "Nb -0.37 -0.34 -0.65", "Nb -0.32 -1.82 1.05"], "nearest_slab_atoms_ang": ["O 1.89 1.70 -2.15", "O 0.94 -0.94 -2.29", "O -0.73 1.00 -2.37", "O -1.55 -1.37 -2.24", "O 0.13 3.54 -2.08", "Al 2.23 0.05 -1.55", "Al 0.44 2.10 -3.21", "Al -2.23 1.63 -1.57", "Al -0.46 -0.48 -3.58", "Al -1.29 -3.02 -1.48"]}}, "lone_adatom": {"binding_against_the_free_atom_eV": {"r²SCAN+rVV10": 3.18, "PBEsol": 3.5, "rev-vdW-DF2": 3.45}, "in_r²SCAN+rVV10": {"each_atom's_nearest_in_the_slab_ang": ["O 2.13, O 2.17, O 2.18"], "heights_over_the_clean_slab's_highest_atom_but_H_ang": [1.41], "largest_move_of_a_slab_atom_but_H_ang": 0.62, "bader_charge_e": 0.92, "atoms'_Hirshfeld_moments_muB": [1.7], "moment_of_the_cell_muB": 1.0, "highest_filled_and_lowest_empty_level_on_the_mesh_from_the_vacuum_eV": [-4.1, -2.86]}}, "free_atom's_unpaired_electrons": {"r²SCAN+rVV10": 5.0, "PBEsol": 5.0, "rev-vdW-DF2": 5.0, "HSE06+D3(BJ)": 5.0}, "bulk_metal_cohesive_energy_eV": {"r²SCAN+rVV10": 6.76, "PBEsol": 7.7, "rev-vdW-DF2": 7.34}, "clean_slab_in_r²SCAN+rVV10": {"band_edges_from_the_vacuum_on_a_3x3_mesh_through_Gamma_eV": [-6.64, -1.28]}, "other_runs": "Those of the lone adatom, the clean slab and the other references are in this pair's record of two atoms, and each smaller cluster's in its own.", "notes_on_the_results": {"doubts": ["With 3 Nb, a heaped structure that was about 0.8 eV lower on the rough settings didn't keep that form as it was relaxed further. So the heaped one that is left lies high, and the energies that would rest on it are left out.", "The program questioned the state or energy of the free atom in PBEsol (fractionally_occupied_shell) and the free atom in rev-vdW-DF2 (fractionally_occupied_shell)."]}, "run_times": ["relaxations with a learned potential, and not DFT, 4 runs (143 atoms): 1 to 20 s each on one shared H100.", "search for a cluster's structures on the learned potential PET-MAD-S v1.6.0 (143 atoms): 963 s on 8 vCPUs (AMD EPYC).", "search for a cluster's structures on the learned potential PET-OMat-S v1.0.0 (143 atoms): 834 s on 8 vCPUs (AMD EPYC).", "r²SCAN+rVV10 points of a first look at a cluster, in the DFT code, 8 runs (143 atoms): 228 to 1,248 s each on 8 vCPUs (AMD EPYC, Intel Xeon).", "r²SCAN+rVV10 points of a first look at a cluster (first steps chosen on PET-MAD-S v1.6.0, corrected to them), in the DFT code (143 atoms): 424 s on 8 vCPUs (Intel Xeon).", "r²SCAN+rVV10 points of a first look at a cluster (first steps chosen on PET-OMat-S v1.0.0, corrected to them), in the DFT code, 8 runs (143 atoms): 261 to 684 s each on 8 vCPUs (AMD EPYC, AMD EPYC 9755, Intel Xeon).", "r²SCAN+rVV10 points that relax a cluster (first steps chosen on PET-OMat-S v1.0.0, corrected to them), in the DFT code, 7 runs (143 atoms): 257 to 3,398 s each on 8 vCPUs (AMD EPYC, AMD EPYC 9755, Intel Xeon).", "r²SCAN+rVV10 points that relax a cluster, in the DFT code, 2 runs (143 atoms): 297 to 354 s each on 8 vCPUs (AMD EPYC, Intel Xeon).", "r²SCAN+rVV10 points that relax a cluster, with the search for lower states (first steps chosen on PET-OMat-S v1.0.0, corrected to them), in the DFT code (143 atoms): 1,148 s on 16 vCPUs (AMD EPYC).", "r²SCAN+rVV10 points that relax a cluster, with the search for lower states, in the DFT code, 2 runs (143 atoms): 749 to 5,964 s each on 16 vCPUs (AMD EPYC, Intel Xeon).", "PBEsol points that relax a cluster, with the search for lower states (first steps chosen on PET-OMat-S v1.0.0, corrected to them), in the DFT code (143 atoms): 556 s on 16 vCPUs (AMD EPYC).", "rev-vdW-DF2 points that relax a cluster, with the search for lower states (first steps chosen on PET-OMat-S v1.0.0, corrected to them), in the DFT code (143 atoms): 1,523 s on 16 vCPUs (Intel Xeon).", "r²SCAN+rVV10 single points of a cluster lifted off its slab, with the search for lower states, in the DFT code, 2 runs (3 atoms): 226 to 331 s each on 8 vCPUs (AMD EPYC, AMD EPYC 9755).", "PBEsol points that relax a cluster, with the search for lower states, in the DFT code (143 atoms): 670 s on 16 vCPUs (Intel Xeon).", "rev-vdW-DF2 points that relax a cluster, with the search for lower states, in the DFT code (143 atoms): 394 s on 16 vCPUs (AMD EPYC)."]}